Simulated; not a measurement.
{"formula": "Y6RuCl10", "space_group": "P-1", "property": "effective masses", "method": {"name": "r²SCAN+rVV10 without spin–orbit coupling or phonons, as the bare bands' conductivity masses, averaged over each edge's carriers at 300 K", "program": "The DFT code and BoltzTraP2 26.3.1"}, "notes": ["A carrier's mass is the harmonic mean over directions.", "The distance to the next band is the least at one k-point, among the states within 0.1 eV of the edge.", "The moments are held in their order, which a real crystal may have lost at 300 K. Another order, even of nearly the same energy, can halve or double a heavy mass.", "Values are capped at 50 mₑ. A heavier mass is only rough, and the interpolation's noise can make it far too light.", "The remaining notes are on the crystal's structure and ground state.", "r²SCAN+rVV10 can choose the wrong magnetic order, or give one to a crystal that really has none."], "caution": "Some of these results are doubtful; see the notes after them.", "structure": {"cell": {"a": 7.05, "b": 8.691, "c": 8.671, "alpha": 109.95, "beta": 97.19, "gamma": 107.37}, "sites": [["Y", "2i", 0.0205, 0.6864, 0.8936], ["Y", "2i", 0.1343, 0.0496, 0.7498], ["Y", "2i", 0.3884, 0.1551, 0.2013], ["Ru", "1a", 0, 0, 0], ["Cl", "2i", 0.0956, 0.373, 0.8323], ["Cl", "2i", 0.1919, 0.7306, 0.6343], ["Cl", "2i", 0.2572, 0.0804, 0.4606], ["Cl", "2i", 0.3738, 0.4743, 0.2863], ["Cl", "2i", 0.4464, 0.8221, 0.0793]], "relaxed_in": "r²SCAN+rVV10", "starting_structure": "a guess, made by putting other elements into another crystal's structure, and relaxing or resizing it with learned potentials"}, "values": {"electron_mass_mₑ": 7.0, "electron_masses_by_direction_mₑ": {"at 7° from [110]": 4.0, "at 27° from [101]": 7.4, "at 19° from [011]": 22}, "electron_density_of_states_mass_mₑ": 7.0, "effective_density_of_conduction_states_at_300_K_per_cm3": 4.7e+20, "distance_to_the_next_conduction_band_of_its_spin_eV": 0.01, "hole_mass_mₑ": 11, "hole_masses_by_direction_mₑ": {"at 9° from [10−1]": 7.0, "at 12° from [1−11]": 8.4, "at 24° from [111]": "over 50"}, "hole_density_of_states_mass_mₑ": 6.3, "effective_density_of_valence_states_at_300_K_per_cm3": 4e+20, "distance_to_the_next_valence_band_of_its_spin_eV": 0.15}, "ground_state": {"method": "r²SCAN+rVV10", "program": "dft", "energy_above_hull_meV_per_atom": 23, "magnetic_order": "antiferromagnetic"}, "notes_on_the_results": {"notes": ["Holes: 6.96 mₑ at 9° from [10−1], 8.40 at 12° from [1−11] and 69 at 24° from [111], with a harmonic mean of 10.8. Their density-of-states mass, with all bands and valleys, is 6.31 mₑ. At the edge's own wavevector, the next band of its spin lies 0.22 eV lower. Among the states within 0.1 eV of the edge, that vertical distance falls to about 0.15 eV.", "The gap of these bands, 0.34 eV, is well under HSE06's, 0.70, so their edges may be other states than the real ones, or have other shapes.", "The magnetic cell is twice as large as the crystal's primitive cell. That folds the bands, so the next band can be the same one, brought from another wavevector.", "The remaining notes are on the crystal's structure and ground state.", "In r²SCAN+rVV10, a gap as narrow as this crystal's is often half the real one, or less."], "on_the_method": {"known_error": "We have no test on magnets or on bands as narrow as its electrons' and holes', whose masses depend strongly on the functional, and whose real carriers often hop as small polarons."}}, "run_times": {"this_property": ["r²SCAN+rVV10 single point with band energies, 6 runs (34 atoms, 60 k-points, spin-polarised): from 2.7 min (bands at 1 k-point) to 9.5 min (bands at 320 k-points) on 16 vCPUs (Intel Xeon), summing to 38 min.", "BoltzTraP2, band interpolation and Boltzmann transport (34 atoms, 10 bands, 346 irreducible k-points): 6 s on 4 vCPUs (AMD EPYC).", "Together these used 10 vCPU-hours."]}}